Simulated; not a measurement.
{"formula": "FeCo2Pt6", "space_group": "Fmmm", "property": "magnetic ground state among collinear orders", "method": {"name": "r²SCAN", "program": "dft", "known_error": "On metals of V to Ni other than oxides and halides in our tests, it told rightly whether a magnet has a net moment or is an antiferromagnet in 82 of 96, made strong magnets' net moments 14% too large on average, and gave moments to 13 of 22 that have no magnetic order. Its competing phases and elements may have used any of our builds. Put on one zero, their energies agreed within 0.13 meV per atom in nine of ten, but about one magnetic run in fifty ended in another state."}, "notes": ["The moments are spins alone, and a site's is that within a sphere whose radius is about 0.4 of its atom's shortest bond.", "A label such as Pt1 counts that element's sites, in the structure's order.", "The values with spin–orbit coupling rest on a further run, with no atom moved and the spins started along c. All the others leave it out.", "Moments that are too large can reverse the polarisation's sign, as they do in iron.", "In our tests r²SCAN made most magnetic metals' net moments too large, a few by over half. A weak moment can be several times too large, and even a large one may not be real."], "caution": "Some of these results are doubtful; see the notes after them.", "structure": {"cell": {"a": 3.854, "b": 11.452, "c": 11.562}, "sites": [["Fe", "4a", 0, 0, 0], ["Co", "8i", 0, 0, 0.334], ["Pt", "8h", 0, 0.3421, 0], ["Pt", "16m", 0, 0.1577, 0.167]], "relaxed_in": "r²SCAN", "starting_structure": "a guess, made by putting other elements into another crystal's structure, and relaxing or resizing it with learned potentials"}, "values": {"magnetic_order": "ferromagnetic", "kind_of_order_is_decided_in_this_method": true, "net_moment_μB_per_formula_unit": 9.23, "magnetisation_T": 0.84, "site_moments_μB": {"Fe": 3.42, "Co": 2.19, "Pt1": 0.3, "Pt2": 0.3}, "spin_polarisation_at_fermi_level_percent": -26, "with_spin_orbit": {"sizes_of_spin_moments_μB": {"Fe": 3.42, "Co": 2.19, "Pt": 0.28}, "net_spin_moment_μB_per_formula_unit": 9.08}, "without_it_on_the_same_k_points": {"sizes_of_spin_moments_μB": {"Fe": 3.44, "Co": 2.21, "Pt": 0.29}, "net_spin_moment_μB_per_formula_unit": 9.3}, "list_of_orders": [{"order": "parallel spins", "energy_meV_per_magnetic_atom": 0}, {"order": "spins opposed in none of the Co–Fe pairs at 2.72 Å, none of the Co–Co pairs at 2.74 Å and half of the Co–Fe pairs at 6.04 Å", "energy_meV_per_magnetic_atom": 15.4}, {"order": "spins opposed in none of the Co–Fe pairs at 2.72 Å, none of the Co–Co pairs at 2.74 Å and all of the Co–Fe pairs at 6.04 Å", "energy_meV_per_magnetic_atom": 24}, {"order": "spins opposed in all of the Co–Fe pairs at 2.72 Å, none of the Co–Co pairs at 2.74 Å and none of the Co–Fe pairs at 6.04 Å", "energy_meV_per_magnetic_atom": 142}, {"order": "Co opposed to Fe (spins opposed in all of the Co–Fe pairs at 2.72 Å, none of the Co–Co pairs at 2.74 Å and all of the Co–Fe pairs at 6.04 Å)", "energy_meV_per_magnetic_atom": 193}]}, "ground_state": {"method": "r²SCAN", "program": "dft", "energy_above_hull_meV_per_atom": 0}, "notes_on_the_results": {"notes": ["By their coarse meshes of k-points, the list's energies can be several meV off.", "The polarisation is averaged over about 0.1 eV, and is negative since it favours the minority spin.", "This is the lowest state found from 13 collinear starts. The list's distances and energies, per Fe or Co atom, are from rougher runs with fewer k-points, on the structure relaxed from parallel spins. With the full k-points, and relaxed only where that promised a gain, the best other state of short period (spins opposed in none of the Co–Fe pairs at 2.72 Å, none of Co–Co at 2.74 Å and all of Co–Fe at 6.04 Å) lies 26 meV per Fe or Co atom higher. An order that turns over less often, as with two layers up and two down, or unevenly, as with one spin in four, lies closer to parallel spins, at +14.4 meV per Fe or Co atom with the full k-points, but isn't counted as the best other state. The list leaves out further states, from +59 up."]}}